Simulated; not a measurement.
{"material": "Fm-3m CoSi₂(110) on Cmcm Ta₃N₅(001)", "family": "metals on semiconductors and insulators", "design": {"substrate": "Ta3N5", "film": "CoSi2", "fit": 1}, "method": "One abrupt interface between two stoichiometric slabs in vacuum, at 0 K, with the film strained to the substrate. Indices are on the axes of each space group's standard setting. Each crystal was relaxed beforehand in r²SCAN+rVV10 in VASP. The learned potential PET-MAD ranked its faces and endings, and with D3 chose the arrangement, and but for magnetic metals and some other magnets set the film's thinning and inner displacements and each slab's far face, which DFT holds as they are. r²SCAN+rVV10 in our DFT code (PAW, 480 eV, dipole correction) relaxed up to 6 Å on each side of the interface, and the same atoms of each slab alone, for up to three pairs of endings. The values are those of the pair with the highest work of separation less the cost of its two cuts, which is the potential's less what the bare slabs gain in DFT. Band edges are those of the unstrained bulk crystals in HSE06, plus any spin–orbit shift from r²SCAN in VASP, lined up by the atoms' potentials in each slab's middle, and followed to the interface along any field there.", "check_against_measurements": {"summary": "The barriers were compared with published measurements on 249 pairs, whatever face was measured and with a pair's two barriers related by its measured gap, and were 0.45 eV off for electrons and 0.53 for holes (root mean square), with the largest misses on wide gaps. Their differences between two substrates under one metal beat predicting none, though for electrons only narrowly without the gaps of over 5 eV, but those between two metals on one substrate didn't: they were 0.44 eV off against 0.38, though 70% of those measured at 0.2 eV or more had the right sign. The works were compared with those of 62 pairs, mostly from liquid drops on ceramics or glass and then raised by 28% (the median by which the solid metals' calculated surface energies exceed their liquids' measured surface tensions), and were 0.76 J/m² too high on average, most of all on nitrides, SiC and diamond, and their differences were worse than predicting none (1.04 against 0.54 J/m²). The dipole is unchecked. Where two metals' barriers were calculated to differ by 0.65 eV or more, the measured difference was typically a third of that, so a ranking of metals is the calculation's, and may not hold in real contacts. The 25 electron barriers that were calculated at 0.6 eV or less, with 1.5 eV or more for holes, were 0.5 eV too low on average. About a fifth of the library was added after this comparison: most of its magnets, ordered alloys and semimetals, every crystal of over 24 atoms, and those with Pr, Nd or a noble gas. Eleven electron barriers with those metals, seven of them Cr's, were then 0.77 eV off, or 0.43 without Cr on BN, which was 2.2 eV too low. Three more were stopped unfinished.", "properties": {"electron barrier": {"bar": "missed, with an error in a change of substrate of 0.63 eV, against a bar of 0.40 and 1.31 for predicting no change", "least_change_taken_as_resolved": "0.65 eV"}, "hole barrier": {"bar": "missed, with an error in a change of substrate of 0.80 eV, against a bar of 0.40 and 1.71 for predicting no change", "least_change_taken_as_resolved": "0.8 eV"}}, "failed": {"a barrier's change between two metals on one substrate": "an error of 0.44 eV, against a bar of 0.40 and 0.38 for predicting no change", "work of separation": "an error in a change of 1.04 J/m², against a bar of 0.45 and 0.54 for predicting no change"}}, "known_limit": "Against measurements of liquid metals on crystals with a gap, this method's works of separation did worse than predicting no change. They are those of ideal, clean faces, and can be many times the measured ones, above all on diamond, SiC and nitrides. Our DFT code often warns that a k-mesh, which is shifted off Γ, lacks the crystal's symmetry. For 107 bulk crystals with that warning, the HSE06 gaps were within 0.1 eV of VASP's. Its effect on the slabs is untested.", "warnings": ["Nothing tests how far the two crystals would react in time, or whether this interface could be grown. Other faces, endings or oxygen contents can give very different values."], "substrate": {"formula": "Ta3N5", "space_group": "Cmcm", "lattice_lengths_A": [3.874, 10.24, 10.272], "face": "(001)", "cells_in_the_ending": 1, "outer_planes_before_relaxing": "TaN, N at 0.6 Å, TaN at 2.0 Å", "on_the_relaxed_bare_face": "each element's outermost atom lies at a depth of 0.0 Å for N and 0.2 Å for Ta", "hse06_gap_eV": 2.24, "r2scan_rvv10_gap_without_spin_orbit_coupling_eV": 1.58, "spin_orbit_coupling_included": true, "bare_ionisation_energy_eV": 5.39, "bare_electron_affinity_eV": 3.15}, "film": {"formula": "CoSi2", "space_group": "Fm-3m", "lattice_lengths_A": [5.308, 5.308, 5.308], "face": "(110)", "cells_in_the_ending": 1, "outer_planes_before_relaxing": "CoSi₂, CoSi₂ at 1.9 Å", "on_the_relaxed_bare_face": "each element's outermost atom lies at a depth of 0.0 Å for Co and 0.1 Å for Si", "note": "The lattice lengths are the unstrained crystal's, and the bare levels the strained film's.", "bare_work_function_eV": 5.04}, "fit": "2 cells of CoSi₂(110) on 2 of Ta₃N₅(001), with [1-10] along [100], in 39.7 Å² and 122 atoms; the film is strained by +3.2% and −3.5% in the plane and +0.8% along its normal", "values": {"electron_barrier_eV": 1.07, "hole_barrier_eV": 1.16, "work_of_separation_J_per_m2": 1.96, "shortest_distance_across_A": 1.8, "interface_dipole_eV": 0.81}, "standard_errors": {}, "definitions": {"electron_barrier_eV": "The substrate's conduction edge less the Fermi level.", "hole_barrier_eV": "The Fermi level less the substrate's valence edge.", "work_of_separation_J_per_m2": "The energy to part the interface into two relaxed slabs, with the film still strained.", "shortest_distance_across_A": "The shortest distance between an atom of the substrate and one of the film.", "interface_dipole_eV": "How far joining raises the film's levels against the substrate's, from where a common vacuum level puts them."}, "search": ["the learned potential PET-MAD, with D3's dispersion, relaxed 32 placings, and has a work of separation of 1.97 J/m² for this one", "Ta₃N₅ ends, before relaxing and in one cell of its face, in TaN, N at 0.6 Å, TaN at 2.0 Å", "CoSi₂ ends, before relaxing and in one cell of its face, in CoSi₂, CoSi₂ at 1.9 Å"], "other_endings": [], "bonding": "shortest distance across 1.80 Å (Si–N, the film's atom first); contacts within 1.17 times their covalent radii and 0.7 Å of both atoms' shortest: Si–N 2.5 per nm² at 1.80 Å, Co–N 2.5 per nm² at 2.00 Å, Co–Ta 2.5 per nm² at 2.54 Å, Si–Ta 5.0 per nm² at 2.64–2.75 Å", "structure": {"cell_A": [[3.874, 0.0, 0.0], [0.0, 10.24, 0.0], [0.0, 0.0, 51.2]], "symbols": "Ta N N Ta N N N Ta Ta N N Ta N N N Ta Ta N N Ta N N N Ta Ta N N Ta N N N Ta Ta N N Ta N N N Ta Ta N N Ta N N N Ta Ta N N Ta N N N Ta Ta N N Ta N N N Ta Ta N N Ta N N N Ta Ta N N Ta N N N Ta Co Si Si Co Si Si Co Si Si Co Si Si Co Si Si Co Si Si Co Si Si Co Si Si Co Si Si Co Si Si Co Si Si Co Si Si Co Si Si Co Si Si", "substrate_atoms": 80, "positions_from_the_learned_potential_A": [[3.87, 1.46, 6.96], [1.93, 2.02, 6.69], [1.94, 4.82, 7.41], [1.94, 3.24, 8.52], [3.87, 2.51, 8.63], [1.94, 4.66, 10.02], [1.94, 1.99, 10.43], [0.0, 1.38, 10.62], [1.94, 3.75, 11.84], [0.0, 3.16, 11.98], [0.0, 0.48, 12.44], [0.0, 2.02, 13.79], [1.94, 2.69, 13.79], [0.0, 0.48, 15.13], [0.0, 3.16, 15.6], [1.94, 3.75, 15.74], [3.87, 1.37, 16.97], [1.94, 1.96, 17.11], [1.94, 4.64, 17.58], [1.94, 3.1, 18.92], [0.0, 2.43, 18.92], [1.94, 4.64, 20.27], [1.94, 1.96, 20.74], [3.87, 1.37, 20.88], [1.94, 3.75, 22.11], [0.0, 3.16, 22.25], [0.0, 0.48, 22.72], [0.0, 2.02, 24.06], [1.94, 2.69, 24.06], [0.0, 0.48, 25.4], [0.0, 3.16, 25.87], [1.94, 3.75, 26.01], [0.0, 1.37, 27.24], [1.94, 1.97, 27.41], [1.94, 4.66, 27.83], [1.94, 3.19, 29.24], [0.0, 2.48, 29.23], [1.94, 4.72, 30.44], [1.94, 2.11, 31.15], [0.0, 1.35, 31.01], [1.93, 6.58, 6.96], [3.87, 7.14, 6.69], [3.87, 9.94, 7.41], [3.87, 8.36, 8.52], [1.94, 7.63, 8.63], [0.0, 9.78, 10.02], [3.87, 7.11, 10.43], [1.94, 6.5, 10.62], [0.0, 8.87, 11.84], [1.94, 8.28, 11.98], [1.94, 5.6, 12.44], [1.94, 7.14, 13.79], [0.0, 7.81, 13.79], [1.94, 5.6, 15.13], [1.94, 8.28, 15.6], [0.0, 8.87, 15.74], [1.94, 6.49, 16.97], [0.0, 7.08, 17.11], [3.87, 9.76, 17.58], [3.87, 8.22, 18.92], [1.94, 7.55, 18.92], [3.87, 9.76, 20.27], [0.0, 7.08, 20.74], [1.94, 6.49, 20.88], [0.0, 8.87, 22.11], [1.94, 8.28, 22.25], [1.94, 5.6, 22.72], [1.94, 7.14, 24.06], [0.0, 7.81, 24.06], [1.94, 5.6, 25.4], [1.94, 8.28, 25.87], [0.0, 8.87, 26.01], [1.94, 6.51, 27.23], [3.87, 7.1, 27.4], [0.01, 9.76, 27.83], [0.0, 8.3, 29.3], [1.94, 7.61, 29.21], [3.87, 9.87, 30.44], [0.0, 7.07, 31.08], [1.94, 6.48, 30.95], [3.87, 6.18, 44.51], [1.93, 4.92, 44.46], [1.93, 2.31, 44.46], [1.94, 3.62, 42.59], [3.87, 2.34, 42.66], [3.87, 4.89, 42.66], [3.87, 6.18, 40.77], [1.94, 4.91, 40.72], [1.94, 2.32, 40.73], [1.94, 3.61, 38.86], [0.0, 2.35, 38.86], [0.0, 4.88, 38.86], [0.0, 6.1, 36.92], [1.94, 4.86, 36.91], [1.94, 2.38, 36.91], [1.94, 3.63, 34.84], [0.0, 2.4, 35.12], [0.0, 4.95, 34.93], [0.0, 6.4, 32.96], [1.94, 5.03, 33.17], [1.94, 2.16, 32.96], [3.87, 1.06, 44.51], [1.93, 10.04, 44.46], [1.93, 7.43, 44.46], [1.94, 8.74, 42.59], [3.87, 7.46, 42.66], [3.87, 10.01, 42.66], [3.87, 1.06, 40.77], [1.94, 10.03, 40.72], [1.94, 7.44, 40.73], [1.94, 8.73, 38.86], [0.0, 7.47, 38.86], [0.0, 10.0, 38.86], [0.0, 1.13, 37.0], [1.94, 10.09, 37.06], [1.94, 7.35, 37.09], [1.94, 8.67, 35.32], [0.01, 7.44, 35.09], [0.01, 9.94, 35.25], [0.0, 0.99, 33.44], [1.94, 10.01, 33.44], [1.94, 7.63, 33.4]], "relaxed_positions_A": [[3.87, 1.46, 6.96], [1.93, 2.02, 6.69], [1.94, 4.82, 7.41], [1.94, 3.24, 8.52], [3.87, 2.51, 8.63], [1.94, 4.66, 10.02], [1.94, 1.99, 10.43], [0.0, 1.38, 10.62], [1.94, 3.75, 11.84], [0.0, 3.16, 11.98], [0.0, 0.48, 12.44], [0.0, 2.02, 13.79], [1.94, 2.69, 13.79], [0.0, 0.48, 15.13], [0.0, 3.16, 15.6], [1.94, 3.75, 15.74], [3.87, 1.37, 16.97], [1.94, 1.96, 17.11], [1.94, 4.64, 17.58], [1.94, 3.1, 18.92], [0.0, 2.43, 18.92], [1.94, 4.64, 20.27], [1.94, 1.96, 20.74], [3.87, 1.37, 20.88], [1.94, 3.75, 22.11], [0.0, 3.16, 22.25], [0.0, 0.48, 22.72], [0.0, 2.02, 24.06], [1.94, 2.69, 24.06], [0.0, 0.48, 25.4], [0.0, 3.16, 25.87], [1.94, 3.75, 26.01], [0.0, 1.37, 27.23], [1.94, 1.97, 27.39], [1.94, 4.66, 27.83], [1.94, 3.21, 29.21], [0.0, 2.46, 29.21], [1.94, 4.71, 30.45], [1.94, 2.11, 31.13], [0.0, 1.38, 30.98], [1.93, 6.58, 6.96], [3.87, 7.14, 6.69], [3.87, 9.94, 7.41], [3.87, 8.36, 8.52], [1.94, 7.63, 8.63], [0.0, 9.78, 10.02], [3.87, 7.11, 10.43], [1.94, 6.5, 10.62], [0.0, 8.87, 11.84], [1.94, 8.28, 11.98], [1.94, 5.6, 12.44], [1.94, 7.14, 13.79], [0.0, 7.81, 13.79], [1.94, 5.6, 15.13], [1.94, 8.28, 15.6], [0.0, 8.87, 15.74], [1.94, 6.49, 16.97], [0.0, 7.08, 17.11], [3.87, 9.76, 17.58], [3.87, 8.22, 18.92], [1.94, 7.55, 18.92], [3.87, 9.76, 20.27], [0.0, 7.08, 20.74], [1.94, 6.49, 20.88], [0.0, 8.87, 22.11], [1.94, 8.28, 22.25], [1.94, 5.6, 22.72], [1.94, 7.14, 24.06], [0.0, 7.81, 24.06], [1.94, 5.6, 25.4], [1.94, 8.28, 25.87], [0.0, 8.87, 26.01], [1.94, 6.53, 27.22], [3.87, 7.1, 27.4], [0.0, 9.76, 27.84], [0.0, 8.31, 29.3], [1.94, 7.6, 29.2], [3.87, 9.87, 30.5], [0.0, 7.09, 31.07], [1.94, 6.48, 30.97], [3.87, 6.18, 44.58], [1.93, 4.92, 44.53], [1.93, 2.31, 44.53], [1.94, 3.62, 42.66], [3.87, 2.34, 42.73], [3.87, 4.89, 42.73], [3.87, 6.18, 40.84], [1.94, 4.91, 40.79], [1.94, 2.32, 40.79], [1.94, 3.61, 38.93], [0.0, 2.35, 38.93], [0.0, 4.88, 38.93], [0.0, 6.1, 36.97], [1.94, 4.84, 36.94], [1.94, 2.39, 36.96], [1.94, 3.62, 34.85], [0.0, 2.39, 35.22], [0.0, 4.97, 34.94], [0.0, 6.45, 32.97], [1.94, 5.05, 33.19], [1.94, 2.18, 32.92], [3.87, 1.06, 44.58], [1.93, 10.04, 44.53], [1.93, 7.43, 44.53], [1.94, 8.74, 42.66], [3.87, 7.46, 42.73], [3.87, 10.01, 42.73], [3.87, 1.06, 40.84], [1.94, 10.03, 40.79], [1.94, 7.44, 40.79], [1.94, 8.73, 38.93], [0.0, 7.47, 38.93], [0.0, 10.0, 38.93], [0.0, 1.15, 37.07], [1.94, 10.12, 37.13], [1.94, 7.34, 37.15], [1.94, 8.7, 35.4], [0.0, 7.45, 35.13], [0.0, 9.97, 35.32], [0.0, 1.04, 33.49], [1.94, 10.06, 33.52], [1.94, 7.69, 33.44]], "largest_force_eV_per_A": 0.051}, "run_times": ["structure search with the learned potential PET-MAD and D3 (122 atoms): 209 s on 16 vCPUs (AMD EPYC).", "r²SCAN+rVV10 potentials and edges of a bulk crystal in our DFT code (16 atoms): 6 s on 16 vCPUs (AMD EPYC).", "HSE06 band edges of a bulk crystal in our DFT code (16 atoms): 13 s on 16 vCPUs (AMD EPYC).", "r²SCAN+rVV10 relaxation of a slab in our DFT code, 3 runs (42 to 122 atoms): 59 to 521 s each on 16 vCPUs (Intel Xeon).", "r²SCAN+rVV10 single point of a slab in our DFT code, 3 runs (42 to 122 atoms): 38 to 322 s each on 16 vCPUs (Intel Xeon)."]}